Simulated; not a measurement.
{"material": "P2₁/c Pd₇Se₂(001) on P6₃/mmc MoSe₂(0001)", "family": "metals on semiconductors and insulators", "design": {"substrate": "MoSe2", "film": "Pd7Se2", "fit": 1}, "method": "One abrupt interface between two stoichiometric slabs in vacuum, at 0 K, with the film strained to the substrate. Indices are on the axes of each space group's standard setting. Each crystal was relaxed beforehand in r²SCAN+rVV10 in VASP. The learned potential PET-MAD ranked its faces and endings, and with D3 chose the arrangement, and but for magnetic metals and some other magnets set the film's thinning and inner displacements and each slab's far face, which DFT holds as they are. r²SCAN+rVV10 in our DFT code (PAW, 480 eV, dipole correction) relaxed up to 6 Å on each side of the interface, and the same atoms of each slab alone, for up to three pairs of endings. The values are those of the pair with the highest work of separation less the cost of its two cuts, which is the potential's less what the bare slabs gain in DFT. Band edges are those of the unstrained bulk crystals in HSE06, plus any spin–orbit shift from r²SCAN in VASP, lined up by the atoms' potentials in each slab's middle, and followed to the interface along any field there.", "check_against_measurements": {"summary": "The barriers were compared with published measurements on 249 pairs, whatever face was measured and with a pair's two barriers related by its measured gap, and were 0.45 eV off for electrons and 0.53 for holes (root mean square), with the largest misses on wide gaps. Their differences between two substrates under one metal beat predicting none, though for electrons only narrowly without the gaps of over 5 eV, but those between two metals on one substrate didn't: they were 0.44 eV off against 0.38, though 70% of those measured at 0.2 eV or more had the right sign. The works were compared with those of 62 pairs, mostly from liquid drops on ceramics or glass and then raised by 28% (the median by which the solid metals' calculated surface energies exceed their liquids' measured surface tensions), and were 0.76 J/m² too high on average, most of all on nitrides, SiC and diamond, and their differences were worse than predicting none (1.04 against 0.54 J/m²). The dipole is unchecked. Where two metals' barriers were calculated to differ by 0.65 eV or more, the measured difference was typically a third of that, so a ranking of metals is the calculation's, and may not hold in real contacts. The 25 electron barriers that were calculated at 0.6 eV or less, with 1.5 eV or more for holes, were 0.5 eV too low on average. About a fifth of the library was added after this comparison: most of its magnets, ordered alloys and semimetals, every crystal of over 24 atoms, and those with Pr, Nd or a noble gas. Eleven electron barriers with those metals, seven of them Cr's, were then 0.77 eV off, or 0.43 without Cr on BN, which was 2.2 eV too low. Three more were stopped unfinished.", "properties": {"electron barrier": {"bar": "missed, with an error in a change of substrate of 0.63 eV, against a bar of 0.40 and 1.31 for predicting no change", "least_change_taken_as_resolved": "0.65 eV"}, "hole barrier": {"bar": "missed, with an error in a change of substrate of 0.80 eV, against a bar of 0.40 and 1.71 for predicting no change", "least_change_taken_as_resolved": "0.8 eV"}}, "failed": {"a barrier's change between two metals on one substrate": "an error of 0.44 eV, against a bar of 0.40 and 0.38 for predicting no change", "work of separation": "an error in a change of 1.04 J/m², against a bar of 0.45 and 0.54 for predicting no change"}}, "known_limit": "Against measurements of liquid metals on crystals with a gap, this method's works of separation did worse than predicting no change. They are those of ideal, clean faces, and can be many times the measured ones, above all on diamond, SiC and nitrides.", "warnings": ["Nothing tests how far the two crystals would react in time, or whether this interface could be grown. Other faces, endings or oxygen contents can give very different values."], "substrate": {"formula": "MoSe2", "space_group": "P6_3/mmc", "lattice_lengths_A": [3.31, 3.31, 13.126], "face": "(0001)", "cells_in_the_ending": 1, "outer_planes_before_relaxing": "Se, Mo at 1.7 Å", "on_the_relaxed_bare_face": "each element's outermost atom lies at a depth of 0.0 Å for Se and 1.7 Å for Mo", "hse06_gap_eV": 1.4, "r2scan_rvv10_gap_without_spin_orbit_coupling_eV": 1.0, "spin_orbit_coupling_included": true, "bare_ionisation_energy_eV": 5.4, "bare_electron_affinity_eV": 4.0}, "film": {"formula": "Pd7Se2", "space_group": "P2_1/c", "lattice_lengths_A": [5.568, 5.364, 9.458], "face": "(001)", "cells_in_the_ending": 1, "outer_planes_before_relaxing": "Pd, Pd at 0.7 Å, PdSe at 1.3 Å, Pd at 2.0 Å", "on_the_relaxed_bare_face": "each element's outermost atom lies at a depth of 0.0 Å for Pd and 0.4 Å for Se", "note": "The lattice lengths are the unstrained crystal's, and the bare levels the strained film's.", "bare_work_function_eV": 4.73}, "fit": "3 cells of Pd₇Se₂(001) on 10 of MoSe₂(0001), with [100] along [1-100], in 94.9 Å² and 201 atoms; the film is strained by +3.0% and +2.8% in the plane and −3.6% along its normal", "values": {"electron_barrier_eV": 0.69, "hole_barrier_eV": 0.71, "work_of_separation_J_per_m2": 0.93, "shortest_distance_across_A": 2.48, "interface_dipole_eV": 0.04}, "standard_errors": {}, "definitions": {"electron_barrier_eV": "The substrate's conduction edge less the Fermi level.", "hole_barrier_eV": "The Fermi level less the substrate's valence edge.", "work_of_separation_J_per_m2": "The energy to part the interface into two relaxed slabs, with the film still strained.", "shortest_distance_across_A": "The shortest distance between an atom of the substrate and one of the film.", "interface_dipole_eV": "How far joining raises the film's levels against the substrate's, from where a common vacuum level puts them."}, "search": ["the learned potential PET-MAD, with D3's dispersion, relaxed 32 placings of 2 pairs of endings, and has a work of separation of 1.05 J/m² for this one", "MoSe₂ ends, before relaxing and in one cell of its face, in Se, Mo at 1.7 Å", "Pd₇Se₂ ends, before relaxing and in one cell of its face, in Pd, Pd at 0.7 Å, PdSe at 1.3 Å, Pd at 2.0 Å"], "other_endings": ["in the same DFT with Pd₇Se₂ ending in Pd, PdSe at 0.6 Å, Pd at 1.3 Å, Pd at 2.1 Å, which ranks 0.36 J/m² behind: electron barrier 0.64 eV, hole barrier 0.76 eV, dipole +0.72 eV and work of separation 0.56 J/m², with a bare work function of 5.35 eV for Pd₇Se₂ and Pd–Se nearest across (its joined cell's furthest atom, of Se, moved 0.61 Å; less sure, for a rearranged bare slab)"], "bonding": "shortest distance across 2.48 Å (Pd–Se, the film's atom first); contacts within 1.17 times their covalent radii and 0.7 Å of both atoms' shortest: Pd–Se 10.5 per nm² at 2.48–2.82 Å, Pd–Mo 1.1 per nm² at 3.19 Å", "structure": {"cell_A": [[0.0, 5.733, 0.0], [-16.55, 0.0, 0.0], [0.0, 0.0, 51.2]], "symbols": "Se Mo Se Se Mo Se Se Mo Se Se Mo Se Se Mo Se Se Mo Se Se Mo Se Se Mo Se Se Mo Se Se Mo Se Se Mo Se Se Mo Se Se Mo Se Se Mo Se Se Mo Se Se Mo Se Se Mo Se Se Mo Se Se Mo Se Se Mo Se Se Mo Se Se Mo Se Se Mo Se Se Mo Se Se Mo Se Se Mo Se Se Mo Se Se Mo Se Se Mo Se Se Mo Se Se Mo Se Se Mo Se Se Mo Se Se Mo Se Se Mo Se Se Mo Se Se Mo Se Se Mo Se Se Mo Se Se Mo Se Pd Se Pd Pd Pd Pd Se Pd Pd Pd Se Pd Pd Pd Pd Se Pd Pd Pd Se Pd Pd Pd Pd Se Pd Pd Pd Se Pd Pd Pd Pd Se Pd Pd Pd Se Pd Pd Pd Pd Se Pd Pd Pd Se Pd Pd Pd Pd Se Pd Pd Pd Se Pd Pd Pd Pd Se Pd Pd Pd Se Pd Pd Pd Pd Se Pd Pd Pd Se Pd Pd Pd Pd Se Pd Pd", "substrate_atoms": 120, "positions_from_the_learned_potential_A": [[-11.58, 0.96, 6.58], [-13.24, 1.91, 8.23], [-11.58, 0.95, 9.88], [-13.24, 1.91, 13.17], [-11.58, 0.96, 14.82], [-13.24, 1.91, 16.48], [-11.58, 0.96, 19.73], [-13.24, 1.91, 21.39], [-11.58, 0.96, 23.05], [-13.22, 1.92, 26.32], [-11.59, 0.95, 28.0], [-13.27, 1.92, 29.62], [-13.24, 3.82, 6.58], [-14.89, 4.78, 8.23], [-13.24, 3.82, 9.88], [-14.89, 4.78, 13.17], [-13.24, 3.82, 14.82], [-14.89, 4.78, 16.48], [-13.24, 3.82, 19.73], [-14.89, 4.78, 21.39], [-13.24, 3.82, 23.05], [-14.87, 4.78, 26.29], [-13.25, 3.82, 27.98], [-14.9, 4.79, 29.64], [-8.27, 0.96, 6.58], [-9.93, 1.91, 8.23], [-8.27, 0.95, 9.88], [-9.93, 1.91, 13.17], [-8.27, 0.96, 14.82], [-9.93, 1.91, 16.48], [-8.27, 0.96, 19.73], [-9.93, 1.91, 21.39], [-8.27, 0.96, 23.05], [-9.94, 1.93, 26.35], [-8.27, 0.93, 27.94], [-9.89, 1.85, 29.63], [-9.93, 3.82, 6.58], [-11.58, 4.78, 8.23], [-9.93, 3.82, 9.88], [-11.58, 4.78, 13.17], [-9.93, 3.82, 14.82], [-11.58, 4.78, 16.48], [-9.93, 3.82, 19.73], [-11.58, 4.78, 21.39], [-9.93, 3.82, 23.05], [-11.57, 4.78, 26.36], [-9.91, 3.83, 28.02], [-11.64, 4.79, 29.68], [-4.96, 0.96, 6.58], [-6.62, 1.91, 8.23], [-4.96, 0.95, 9.88], [-6.62, 1.91, 13.17], [-4.96, 0.96, 14.82], [-6.62, 1.91, 16.48], [-4.96, 0.96, 19.73], [-6.62, 1.91, 21.39], [-4.96, 0.96, 23.05], [-6.64, 1.91, 26.27], [-4.96, 0.97, 27.91], [-6.61, 1.92, 29.53], [-6.62, 3.82, 6.58], [-8.27, 4.78, 8.23], [-6.62, 3.82, 9.88], [-8.27, 4.78, 13.17], [-6.62, 3.82, 14.82], [-8.27, 4.78, 16.48], [-6.62, 3.82, 19.73], [-8.27, 4.78, 21.39], [-6.62, 3.82, 23.05], [-8.31, 4.76, 26.3], [-6.62, 3.83, 27.92], [-8.18, 4.8, 29.68], [-1.65, 0.96, 6.58], [-3.31, 1.91, 8.23], [-1.65, 0.95, 9.88], [-3.31, 1.91, 13.17], [-1.66, 0.96, 14.82], [-3.31, 1.91, 16.48], [-1.66, 0.96, 19.73], [-3.31, 1.91, 21.39], [-1.66, 0.96, 23.05], [-3.3, 1.93, 26.26], [-1.67, 0.97, 27.92], [-3.34, 1.93, 29.6], [-3.31, 3.82, 6.58], [-4.96, 4.78, 8.23], [-3.31, 3.82, 9.88], [-4.96, 4.78, 13.17], [-3.31, 3.82, 14.82], [-4.96, 4.78, 16.48], [-3.31, 3.82, 19.73], [-4.96, 4.78, 21.39], [-3.31, 3.82, 23.05], [-4.96, 4.78, 26.27], [-3.3, 3.84, 27.92], [-4.97, 4.78, 29.56], [-14.89, 0.96, 6.58], [-16.55, 1.91, 8.23], [-14.89, 0.95, 9.88], [0.0, 1.91, 13.17], [-14.89, 0.96, 14.82], [0.0, 1.91, 16.48], [-14.89, 0.96, 19.73], [0.0, 1.91, 21.39], [-14.89, 0.96, 23.05], [-16.55, 1.93, 26.29], [-14.89, 0.96, 27.94], [-16.54, 1.93, 29.54], [-16.55, 3.82, 6.58], [-1.65, 4.78, 8.23], [-16.55, 3.82, 9.88], [-1.66, 4.78, 13.17], [0.0, 3.82, 14.82], [-1.66, 4.78, 16.48], [0.0, 3.82, 19.73], [-1.66, 4.78, 21.39], [0.0, 3.82, 23.05], [-1.65, 4.8, 26.26], [-0.01, 3.86, 27.93], [-1.67, 4.81, 29.61], [-10.32, 1.17, 43.4], [-9.28, 5.01, 44.62], [-7.54, 0.32, 43.27], [-5.6, 3.98, 43.45], [-8.4, 3.23, 43.11], [-9.53, 5.27, 41.5], [-6.57, 2.13, 41.94], [-6.73, 4.52, 41.04], [-4.51, 2.53, 40.64], [-7.69, 1.14, 39.92], [-8.65, 4.43, 39.41], [-5.17, 0.18, 39.18], [-6.54, 3.3, 38.64], [-9.3, 2.56, 37.83], [-7.92, 5.68, 37.29], [-5.88, 1.42, 37.06], [-5.06, 4.71, 36.62], [-7.37, 3.07, 35.99], [-9.6, 1.39, 35.36], [-8.82, 4.66, 34.8], [-6.79, 0.42, 34.68], [-5.46, 3.49, 34.13], [-8.11, 2.73, 33.26], [-9.49, 0.32, 32.83], [-6.01, 1.59, 32.6], [-7.0, 5.05, 32.12], [-4.52, 3.45, 31.62], [-15.84, 1.17, 43.4], [-14.79, 5.01, 44.62], [-13.06, 0.32, 43.27], [-11.12, 3.98, 43.45], [-13.92, 3.23, 43.11], [-15.05, 5.27, 41.5], [-12.08, 2.13, 41.94], [-12.25, 4.52, 41.04], [-10.03, 2.53, 40.64], [-13.21, 1.14, 39.92], [-14.17, 4.43, 39.41], [-10.69, 0.18, 39.18], [-12.06, 3.3, 38.64], [-14.82, 2.56, 37.83], [-13.44, 5.68, 37.29], [-11.4, 1.42, 37.06], [-10.58, 4.71, 36.59], [-12.86, 3.07, 35.95], [-15.15, 1.37, 35.28], [-14.33, 4.67, 34.82], [-12.32, 0.47, 34.66], [-10.86, 3.46, 34.04], [-13.64, 2.79, 33.25], [-14.85, 0.13, 32.69], [-11.57, 1.67, 32.54], [-12.27, 5.05, 32.16], [-9.84, 3.73, 31.41], [-4.8, 1.17, 43.4], [-3.76, 5.01, 44.62], [-2.03, 0.32, 43.27], [-0.08, 3.98, 43.45], [-2.89, 3.23, 43.11], [-4.02, 5.27, 41.5], [-1.05, 2.13, 41.94], [-1.22, 4.52, 41.04], [-15.55, 2.53, 40.64], [-2.18, 1.14, 39.92], [-3.13, 4.43, 39.41], [-16.2, 0.18, 39.18], [-1.03, 3.3, 38.64], [-3.79, 2.56, 37.83], [-2.41, 5.68, 37.29], [-0.37, 1.42, 37.06], [-16.08, 4.73, 36.64], [-1.84, 3.07, 35.99], [-4.1, 1.37, 35.33], [-3.34, 4.59, 34.76], [-1.33, 0.35, 34.72], [-16.45, 3.57, 34.15], [-2.52, 2.68, 33.28], [-3.96, 0.22, 32.78], [-0.39, 1.52, 32.76], [-1.42, 5.03, 32.12], [-15.74, 3.36, 31.56]], "relaxed_positions_A": [[-11.58, 0.96, 6.58], [-13.24, 1.91, 8.23], [-11.58, 0.95, 9.88], [-13.24, 1.91, 13.17], [-11.58, 0.96, 14.82], [-13.24, 1.91, 16.48], [-11.58, 0.96, 19.73], [-13.24, 1.91, 21.39], [-11.58, 0.96, 23.05], [-13.2, 1.91, 26.29], [-11.6, 0.95, 28.0], [-13.28, 1.91, 29.62], [-13.24, 3.82, 6.58], [-14.89, 4.78, 8.23], [-13.24, 3.82, 9.88], [-14.89, 4.78, 13.17], [-13.24, 3.82, 14.82], [-14.89, 4.78, 16.48], [-13.24, 3.82, 19.73], [-14.89, 4.78, 21.39], [-13.24, 3.82, 23.05], [-14.86, 4.78, 26.27], [-13.25, 3.8, 27.96], [-14.91, 4.78, 29.6], [-8.27, 0.96, 6.58], [-9.93, 1.91, 8.23], [-8.27, 0.95, 9.88], [-9.93, 1.91, 13.17], [-8.27, 0.96, 14.82], [-9.93, 1.91, 16.48], [-8.27, 0.96, 19.73], [-9.93, 1.91, 21.39], [-8.27, 0.96, 23.05], [-9.93, 1.93, 26.37], [-8.25, 0.93, 27.97], [-9.89, 1.81, 29.67], [-9.93, 3.82, 6.58], [-11.58, 4.78, 8.23], [-9.93, 3.82, 9.88], [-11.58, 4.78, 13.17], [-9.93, 3.82, 14.82], [-11.58, 4.78, 16.48], [-9.93, 3.82, 19.73], [-11.58, 4.78, 21.39], [-9.93, 3.82, 23.05], [-11.54, 4.76, 26.38], [-9.91, 3.82, 28.07], [-11.69, 4.78, 29.7], [-4.96, 0.96, 6.58], [-6.62, 1.91, 8.23], [-4.96, 0.95, 9.88], [-6.62, 1.91, 13.17], [-4.96, 0.96, 14.82], [-6.62, 1.91, 16.48], [-4.96, 0.96, 19.73], [-6.62, 1.91, 21.39], [-4.96, 0.96, 23.05], [-6.64, 1.91, 26.26], [-4.95, 0.98, 27.9], [-6.58, 1.93, 29.54], [-6.62, 3.82, 6.58], [-8.27, 4.78, 8.23], [-6.62, 3.82, 9.88], [-8.27, 4.78, 13.17], [-6.62, 3.82, 14.82], [-8.27, 4.78, 16.48], [-6.62, 3.82, 19.73], [-8.27, 4.78, 21.39], [-6.62, 3.82, 23.05], [-8.32, 4.76, 26.34], [-6.6, 3.83, 27.92], [-8.13, 4.8, 29.72], [-1.65, 0.96, 6.58], [-3.31, 1.91, 8.23], [-1.65, 0.95, 9.88], [-3.31, 1.91, 13.17], [-1.66, 0.96, 14.82], [-3.31, 1.91, 16.48], [-1.66, 0.96, 19.73], [-3.31, 1.91, 21.39], [-1.66, 0.96, 23.05], [-3.31, 1.92, 26.23], [-1.67, 0.96, 27.89], [-3.32, 1.94, 29.58], [-3.31, 3.82, 6.58], [-4.96, 4.78, 8.23], [-3.31, 3.82, 9.88], [-4.96, 4.78, 13.17], [-3.31, 3.82, 14.82], [-4.96, 4.78, 16.48], [-3.31, 3.82, 19.73], [-4.96, 4.78, 21.39], [-3.31, 3.82, 23.05], [-4.97, 4.78, 26.25], [-3.29, 3.83, 27.89], [-4.93, 4.78, 29.55], [-14.89, 0.96, 6.58], [-16.55, 1.91, 8.23], [-14.89, 0.95, 9.88], [0.0, 1.91, 13.17], [-14.89, 0.96, 14.82], [0.0, 1.91, 16.48], [-14.89, 0.96, 19.73], [0.0, 1.91, 21.39], [-14.89, 0.96, 23.05], [-16.53, 1.92, 26.26], [-14.87, 0.96, 27.92], [-16.55, 1.93, 29.52], [-16.55, 3.82, 6.58], [-1.65, 4.78, 8.23], [-16.55, 3.82, 9.88], [-1.66, 4.78, 13.17], [0.0, 3.82, 14.82], [-1.66, 4.78, 16.48], [0.0, 3.82, 19.73], [-1.66, 4.78, 21.39], [0.0, 3.82, 23.05], [-1.65, 4.8, 26.23], [-0.01, 3.86, 27.9], [-1.67, 4.8, 29.58], [-10.27, 1.16, 43.4], [-9.22, 5.0, 44.62], [-7.49, 0.31, 43.27], [-5.54, 3.97, 43.45], [-8.35, 3.21, 43.11], [-9.48, 5.26, 41.5], [-6.51, 2.12, 41.94], [-6.68, 4.5, 41.04], [-4.46, 2.52, 40.64], [-7.64, 1.13, 39.92], [-8.6, 4.42, 39.41], [-5.11, 0.17, 39.18], [-6.49, 3.29, 38.64], [-9.25, 2.54, 37.83], [-7.87, 5.66, 37.29], [-5.83, 1.41, 37.06], [-5.01, 4.71, 36.61], [-7.34, 3.06, 35.98], [-9.59, 1.41, 35.34], [-8.81, 4.64, 34.81], [-6.81, 0.42, 34.65], [-5.48, 3.5, 34.12], [-8.15, 2.78, 33.21], [-9.54, 0.3, 32.86], [-6.05, 1.63, 32.6], [-7.05, 5.09, 32.09], [-4.52, 3.48, 31.62], [-15.78, 1.16, 43.4], [-14.74, 5.0, 44.62], [-13.0, 0.31, 43.27], [-11.06, 3.97, 43.45], [-13.86, 3.21, 43.11], [-14.99, 5.26, 41.5], [-12.03, 2.12, 41.94], [-12.19, 4.5, 41.04], [-9.98, 2.52, 40.64], [-13.16, 1.13, 39.92], [-14.11, 4.42, 39.41], [-10.63, 0.17, 39.18], [-12.0, 3.29, 38.64], [-14.76, 2.54, 37.83], [-13.38, 5.66, 37.29], [-11.34, 1.41, 37.06], [-10.55, 4.69, 36.58], [-12.81, 3.03, 35.95], [-15.16, 1.36, 35.27], [-14.31, 4.63, 34.88], [-12.34, 0.45, 34.64], [-10.86, 3.49, 33.98], [-13.68, 2.77, 33.25], [-14.94, 0.1, 32.78], [-11.61, 1.65, 32.58], [-12.33, 5.03, 32.16], [-9.84, 3.8, 31.26], [-4.75, 1.16, 43.4], [-3.7, 5.0, 44.62], [-1.97, 0.31, 43.27], [-0.03, 3.97, 43.45], [-2.83, 3.21, 43.11], [-3.96, 5.26, 41.5], [-1.0, 2.12, 41.94], [-1.16, 4.5, 41.04], [-15.49, 2.52, 40.64], [-2.12, 1.13, 39.92], [-3.08, 4.42, 39.41], [-16.15, 0.17, 39.18], [-0.97, 3.29, 38.64], [-3.73, 2.54, 37.83], [-2.35, 5.66, 37.29], [-0.31, 1.41, 37.06], [-16.06, 4.7, 36.65], [-1.81, 3.05, 35.98], [-4.08, 1.4, 35.33], [-3.33, 4.55, 34.77], [-1.34, 0.32, 34.66], [-16.44, 3.55, 34.13], [-2.53, 2.69, 33.27], [-4.04, 0.22, 32.85], [-0.41, 1.55, 32.72], [-1.48, 5.05, 32.08], [-15.74, 3.38, 31.52]], "largest_force_eV_per_A": 0.049}, "run_times": ["structure search with the learned potential PET-MAD and D3 (201 atoms): 299 s on 16 vCPUs (Intel Xeon).", "r²SCAN+rVV10 potentials and edges of a bulk crystal in our DFT code (6 atoms): 5 s on 16 vCPUs (AMD EPYC).", "HSE06 band edges of a bulk crystal in our DFT code (6 atoms): 9 s on 16 vCPUs (AMD EPYC).", "r²SCAN+rVV10 relaxation of a slab in our DFT code, 5 runs (81 to 201 atoms): 237 to 2,534 s each on 16 vCPUs (AMD EPYC).", "r²SCAN+rVV10 single point of a slab in our DFT code, 2 runs (201 atoms): 384 to 417 s each on 60 vCPUs (Intel Xeon).", "r²SCAN+rVV10 single point of a slab in our DFT code, 3 runs (81 to 120 atoms): 108 to 251 s each on 16 vCPUs (AMD EPYC)."]}